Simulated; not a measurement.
{"formula": "RbRa2BiO5", "space_group": "Immm", "property": "band gap", "method": {"name": "HSE06, without phonons or spin–orbit coupling, but for the values that name the coupling", "program": "dft", "known_error": "In our tests on 150 semiconductors to which it gave 1 to 4 eV, HSE06 missed the measured gap by 0.3 eV on average, and was up to about 1 eV too narrow in ionic ones."}, "notes": ["The change that spin–orbit coupling makes to the gap is from HSE06 made self-consistent with it.", "In our tests on 16 gaps under 4 eV, HSE06 with the coupling was 0.2 eV narrower than measured on average, and it can be 1 eV narrower in an ionic crystal.", "Coordinates of k are in the reciprocal axes of the conventional cell.", "The remaining notes are on the crystal's structure and ground state.", "Nearly all the compounds of Ra from which the hull is built are copies of like elements' compounds, so a missing competing phase is likelier than usual."], "structure": {"cell": {"a": 4.338, "b": 6.681, "c": 12.476}, "sites": [["Rb", "2a", 0, 0, 0], ["Ra", "4j", 0.5, 0, 0.2758], ["Bi", "2c", 0.5, 0.5, 0], ["O", "2d", 0.5, 0, 0.5], ["O", "8l", 0, 0.2147, 0.375]], "relaxed_in": "r²SCAN", "starting_structure": "a guess, made by putting other elements into another crystal's structure, with its cell estimated from like compounds, by learned potentials and a fit to DFT's volumes"}, "values": {"band_gap_eV": 2.64, "gap_type": "indirect", "valence_top_at": "zone-boundary point k = (0.5, 0, 0.5)", "conduction_bottom_at": "Γ", "least_direct_gap_eV": 2.68, "least_direct_gap_at": "Γ", "band_gap_with_spin_orbit_eV": 2.59, "least_direct_gap_with_spin_orbit_eV": 2.66}, "ground_state": {"method": "r²SCAN", "program": "dft", "energy_above_hull_meV_per_atom": 0, "band_gap_eV": 1.77, "band_gap_with_spin_orbit_eV": 1.77, "magnetic_order": "none"}, "run_times": {"this_property": ["HSE06 single point with band energies, 2 runs (9 atoms): 8 s (32 k-points, bands at 1 k-point) and 15 s (48 k-points, bands at 3 k-points) on 16 vCPUs.", "HSE06+SOC single point with band energies (9 atoms, 32 k-points, bands at 1 k-point): 5.3 min on 32 vCPUs (AMD EPYC).", "Together these used 2.9 vCPU-hours."]}}